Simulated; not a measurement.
{"reaction": "InF3 + BH3 → InHF2 + BH2F", "what": "Exchange of ligands in the gas: F on In changes places with H on the B of BH3.", "about": "One reaction of two uncharged molecules in the gas. The first is a precursor for atomic layer or chemical vapour deposition, a fragment of one or the product of its earlier exchanges, and the other a co-reactant, etchant, by-product or radical that it may meet. Such reactions run where doses overlap, and are only analogues of those on a surface. The reaction was listed by rule, so the same pair may react faster in another way, and its molecules may never have been made. Each is taken as a monomer, though some, such as BH3 and many of Al's, dimerise. Formulas show which atoms are joined, and no multiple bonds.", "method": {"program": "PySCF 2.15.1, in Gaussian basis sets with density fitting. Elements beyond Kr have scalar-relativistic core potentials, and lighter ones no relativity.", "search": "The learned potential OrbMol-v2 searched each molecule's shapes, conformers and spins. It sought the path from random guesses with the bonds half made, and by drawing the free molecules together, and followed each saddle down on both sides. Isomers of one complex are taken to interconvert freely.", "structures": "The lowest few forms of each molecule and the lowest path's saddles were relaxed in ωB97X-D3(BJ), in def2-TZVP with def2-SVP on C and H. So were that path's intermediates, and the reactants' complex and the deepest one where the potential binds them by over 34 kJ/mol, in one whole spin. That functional also gave the harmonic vibrations (by finite differences), the dipoles, the Mayer bond orders and the Hirshfeld charges, whose free atoms are spherical, spin-restricted Hartree–Fock ones.", "energies": "Single points on those structures in def2-TZVPD, with no counterpoise correction. ωB97M-V is the main method, and each molecule has the spin that is lowest in it. Open shells are unrestricted, and so is a singlet saddle, pair's complex or molecule with a partly filled d shell, where ωB97X-D3(BJ) finds that lower. Those states were tested for stability only in that functional, from which the others start. The d⁰ molecules of Cr, Ru and Os were tested too, unless a doubt says otherwise, but are taken as open shells only where all four functionals prefer that by 8 kJ/mol or more, since exact exchange favours it. Other singlet molecules are restricted and untested. r²SCAN has no exact exchange, and usually puts barriers too low. Spin–orbit coupling is left out, but for the levels of free O, OH and halogen atoms, which are from separate first-order PBE0 runs in our DFT code.", "CCSD(T)": "On restricted Hartree–Fock orbitals with a frozen core, in def2-TZVPP, plus MP2's change on going to def2-QZVPP. It isn't extrapolated to a complete basis. Transition metals' outer s and p shells, and the d shells of Ga to Br and In to I, are correlated in these valence bases with no counterpoise correction, which overbinds their saddles and complexes (by up to 26 kJ/mol, or 39%, in a few tests in MP2).", "thermal_terms": "Ideal gases at 1 bar, of rigid rotors with unscaled harmonic vibrations, each in one conformer. The entropy of modes under about 100 cm⁻¹ is damped by Grimme's formula. All the methods share these terms.", "rates": "Transition-state theory from the free reactants over each saddle, with Eckart's tunnelling. That is in series with their meeting, as hard spheres 5 Å across, and with the products' parting, by detailed balance with such a meeting (or for a single product, with its falling apart at kT/h). They're forward rates, in the limit of high pressure, with any complex in a steady state. An error of 10 kJ/mol changes one eightfold at 300 °C. The shared entropies' error can be tenfold too, and isn't in the spread."}, "known_errors": ["Against measurements on small molecules, ωB97M-V missed three of our five marks. Its reaction enthalpies are off by 7 kJ/mol on average (8%) in 27 cases with no transition metal, which passed, and by 20 (24%) in 14 with one, which missed. Its 16 rates of abstraction are off threefold on average, which passed. Its 12 other rates are off twentyfold, and their changes between like cases by 106%, which missed. The worst are its only two of transition metals: Ti(NMe2)4 with NH3 is ten million times too slow, for no known reason, and Fe(CO)4 with H2, which changes spin, 20,000 times too fast. Its 20 activation energies are off by 7 kJ/mol (42%), which missed. In that order CCSD(T), which lacks that Ti case, is off by 6%, 16%, elevenfold, eightfold and 21%. Four more cases have no calculated rate. Nearly all the rates are of silanes and germanes, and none is of Mo, W, Ru, Rh or Ir, nor of an exchange between centres, a silylation, an addition to an oxo or a transfer of O.", "In 47 random cases with a rate, most of them small, a separate search from other random starts gave one over ten times higher in 1 (2%), by 300,000 times, and over ten times lower in 2.", "DFT refines only the potential's lowest saddle for a stage, unless that fails. "], "molecules": {"InF3": {"spin": "singlet", "reacting_bonds": ["In–F 1.92 Å, order 0.91"], "charges_e": ["In +0.99"], "dipole_D": 0.01, "symmetry_number": 6}, "BH3": {"spin": "singlet", "reacting_bonds": ["B–H 1.20 Å, order 0.98"], "charges_e": ["B +0.18"], "dipole_D": 0.0, "symmetry_number": 6}, "InHF2": {"spin": "singlet", "reacting_bonds": ["In–H 1.68 Å, order 0.96"], "charges_e": ["In +0.80"], "dipole_D": 3.53, "symmetry_number": 2}, "BH2F": {"spin": "singlet", "reacting_bonds": ["B–F 1.32 Å, order 1.21"], "charges_e": ["B +0.26"], "dipole_D": 0.79, "symmetry_number": 2}}, "reaction_enthalpy_at_298_K_kJ_mol": {"ωB97M-V": -136.0, "PW6B95-D3(BJ)": -139.0, "PBE0-D3(BJ)": -137.6, "r²SCAN-D4": -134.4, "CCSD(T)": -129.1, "range": "9.9 kJ/mol, 7% of their mean size", "signs": "agree"}, "of_which_zero_point_kJ_mol": 1.7, "reaction_entropy_at_298_K_J_mol_K": 17.1, "ωB97M-V_reaction_free_energy_at_1_bar_kJ_mol": {"100 °C": -142.5, "200 °C": -144.4, "300 °C": -146.2, "400 °C": -148.1}, "paths": [{"whole_spin": "singlet", "tries": 64, "path": "The lowest found. A lower one may exist.", "stages": [{"no_barrier": "On the potential the free reactants can fall together into an intermediate with both the old and the new bonds with no barrier. ωB97X-D3(BJ) single points at 25 places on that approach, from +0 to -136 kJ/mol over those molecules in their lowest spins, show none over 4 kJ/mol, though one between two of them wouldn't show, and that functional and basis tend to bind more than ωB97M-V does."}, {"saddle_between": "an intermediate with both the old and the new bonds and the products' complex, by descents in DFT", "imaginary_mode_cm-1": "128i", "enthalpy_over_the_free_reactants_at_298_K_kJ_mol": {"ωB97M-V": -128.8, "PW6B95-D3(BJ)": -135.0, "PBE0-D3(BJ)": -136.5, "r²SCAN-D4": -137.0, "CCSD(T)": -126.7, "range": "10.3 kJ/mol, 8% of their mean size", "signs": "agree"}, "of_which_zero_point_kJ_mol": 7.9, "entropy_at_298_K_J_mol_K": -138.2, "parting": ["In–F 2.35 Å, order 0.17", "B–H 1.71 Å, order 0.30"], "forming": ["In–H 1.75 Å, order 0.66", "B–F 1.41 Å, order 0.87"], "other_bonds_between_the_two": ["In–B 2.68 Å, order 0.19"], "charge_on_the_first_reactants_atoms_e": 0.01, "structure_Å": "In 0.00 0.00 0.00; F 0.81 0.98 1.45; F -1.22 -1.74 1.00; F 1.24 -0.84 -1.21; B -2.37 -1.17 0.42; H -2.77 -1.70 -0.57; H -1.69 0.18 -0.40; H -3.05 -0.52 1.16"}], "lowest_complexes_found": [{"what": "the products' complex", "enthalpy_over_the_free_reactants_at_298_K_kJ_mol": {"ωB97M-V": -238.5, "PW6B95-D3(BJ)": -240.9, "PBE0-D3(BJ)": -237.2, "r²SCAN-D4": -241.7, "range": "4.5 kJ/mol, 2% of their mean size", "signs": "agree"}, "entropy_at_298_K_J_mol_K": -143.5, "parting": ["In–F 2.14 Å, order 0.35", "B–H 3.92 Å, order 0.00"], "forming": ["In–H 1.67 Å, order 0.97", "B–F 1.52 Å, order 0.68"], "other_bonds_between_the_two": ["F–B 1.52 Å, order 0.68"], "charge_on_the_first_reactants_atoms_e": 0.13}, {"what": "an intermediate with both the old and the new bonds", "enthalpy_over_the_free_reactants_at_298_K_kJ_mol": {"ωB97M-V": -123.6, "PW6B95-D3(BJ)": -131.3, "PBE0-D3(BJ)": -133.0, "r²SCAN-D4": -133.9, "range": "10.3 kJ/mol, 8% of their mean size", "signs": "agree"}, "entropy_at_298_K_J_mol_K": -130.7, "parting": ["In–F 2.19 Å, order 0.28", "B–H 1.44 Å, order 0.47"], "forming": ["In–H 1.81 Å, order 0.49", "B–F 1.48 Å, order 0.74"], "other_bonds_between_the_two": ["In–B 2.54 Å, order 0.21"], "charge_on_the_first_reactants_atoms_e": 0.07}]}], "rates": {"°C": [100, 200, 300, 400], "log10_rate_constant_cm3_per_molecule_and_s": {"ωB97M-V": [-9.2, -9.2, -9.1, -9.1], "PW6B95-D3(BJ)": [-9.2, -9.2, -9.1, -9.1], "PBE0-D3(BJ)": [-9.2, -9.2, -9.1, -9.1], "r²SCAN-D4": [-9.2, -9.2, -9.1, -9.1], "CCSD(T)": [-9.2, -9.2, -9.1, -9.1], "range": [0.0, 0.0, 0.0, 0.0]}, "ωB97M-V_log10_chance_per_collision": [0.0, 0.0, 0.0, 0.0], "ωB97M-V_limited_at_300_°C_by": "the reactants' meeting, so this is only a ceiling, and the need to line up can make the real rate far lower", "ωB97M-V_tunnelling_factor_at_the_highest_saddle": [1.0, 1.0, 1.0, 1.0]}, "doubts": ["Some of these results are doubtful; see the notes after them."], "notes_on_the_results": {"doubts": ["Its highest saddle lies below the free reactants in electronic energy, where transition-state theory overstates the rate."]}, "run_times": ["search over shapes, conformers and spins, with the learned potential OrbMol-v2, 4 runs (4 atoms): 12 to 21 s each on 4 vCPUs (AMD EPYC).", "ωB97X-D3(BJ) relaxations and vibrations, and single points in four functionals, in PySCF, 4 runs (4 atoms): 14 to 78 s each on 4 vCPUs (AMD EPYC).", "search for a reaction's path, with the learned potential OrbMol-v2 (8 atoms): 110 s on 16 vCPUs (Intel Xeon).", "ωB97X-D3(BJ) single points along a path, in PySCF (8 atoms): 147 s on 8 vCPUs (Intel Xeon).", "ωB97X-D3(BJ) saddle search and vibrations, and single points in four functionals, in PySCF (8 atoms): 659 s on 8 vCPUs (Intel Xeon).", "ωB97X-D3(BJ) relaxation of a complex, its vibrations, and single points in four functionals, in PySCF, 2 runs (8 atoms): 181 to 247 s each on 8 vCPUs (AMD EPYC, Intel Xeon).", "CCSD(T) in a triple-zeta basis, and MP2 in that and a quadruple-zeta one, in PySCF (8 atoms): 207 s on 8 vCPUs (AMD EPYC).", "CCSD(T) in a triple-zeta basis, and MP2 in that and a quadruple-zeta one, in PySCF, 4 runs (4 atoms): 5 to 72 s each on 4 vCPUs (AMD EPYC)."]}